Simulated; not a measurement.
{"formula": "Y4Ir4Ga", "space_group": "C2/m", "property": "Bader charges", "method": {"name": "r²SCAN, with Bader's analysis of the density", "program": "our DFT code", "known_error": "In our tests on over 100 crystals, our DFT code's and VASP's mean charges of an element differed by 0.01 e in the median, and by about 0.3 e at most, in perchlorates, where our DFT code's match a calculation with all the electrons."}, "notes": ["Sites are numbered by element in the order of the structure's list, and are given only where an element's atoms differ by 0.05 e or more.", "A Bader charge is not an oxidation state: in a salt it's usually smaller, and in an alloy it also counts how the atoms share the space.", "Our own script averages the atoms' charges, and gives any maximum of the density on a bond between two like atoms of a non-metal or metalloid to those atoms.", "Electrons between the atoms, as in an electride, count as an atom's unless the density has a maximum there.", "The values leave out spin–orbit coupling."], "structure": {"cell": {"a": 10.426, "b": 4.095, "c": 9.463, "beta": 111.13}, "sites": [["Y", "4i", 0.1089, 0, 0.3863], ["Y", "4i", 0.2461, 0, 0.8355], ["Ir", "4i", 0.39, 0, 0.3787], ["Ir", "4i", 0.458, 0, 0.1359], ["Ga", "2a", 0, 0, 0]], "relaxed_in": "r²SCAN", "starting_structure": "a guess, made by putting other elements into another crystal's structure, and relaxing or resizing it with learned potentials"}, "values": {"mean_charges_e": {"Y": 1.69, "Ir": -1.74, "Ga": 0.21}, "charges_of_unlike_sites_e": {"Ir1": -1.87, "Ir2": -1.61}, "mean_basin_volumes_Å3": {"Y": 15.4, "Ir": 27.7, "Ga": 16.4}}, "ground_state": {"method": "r²SCAN", "program": "our DFT code", "energy_above_hull_meV_per_atom": 10, "magnetic_order": "none"}, "run_times": {"this_property": ["Our DFT code, r²SCAN single point with Bader charges (9 atoms, 480 k-points): 15 s on 16 vCPUs (AMD EPYC)."]}}